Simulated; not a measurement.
{"formula": "Ba3Lu2UO9", "space_group": "P-3m1", "property": "orbital make-up of the electronic states", "method": {"name": "r²SCAN, with Löwdin's projections of the states", "program": "our DFT code", "known_error": "In our tests on 61 crystals, our DFT code and VASP agreed within 0.05 eV on a centre and 1 point on a share nine times in ten, but another choice of orbitals often changes a share by 10 to 60% of itself, and typically moves a centre by 0.1 eV, or by 0.3 for an early metal's d and 0.7 for a metal's p."}, "notes": ["Our DFT code projects the states on free atoms' orbitals, made orthogonal by Löwdin's method, and our own script averages over energy, so counts and shares are approximate.", "A shell's centre is the mean energy of the middle 80% of its filled states, over all its element's atoms, and its marks are the means around their 10% and 90% points. Its count includes its share of the bonds, so a formally empty shell has one too.", "What a shell has below the lowest energy that is counted, as in the 2s bands of N, O and F, is left out, so its count can be short.", "Energies are from the valence-band top, and states are counted down to −12 eV, or −17 for Ba 5p. A shell may have gaps between its marks, so its centre is a mean and needn't be a level. Weight in a distant band can pull a mark far out, and the centre too.", "In reality the 5f states of U are much changed by spin–orbit coupling and by correlation, which are left out, so their figures are only a rough guide.", "The shares of the highest filled and the lowest empty state are means over any states that are degenerate with them. Those within 0.3 eV can differ, since a flatter band nearby can outweigh that state.", "The rest of the states lies in shells that aren't named, such as most elements' outer s, or in no orbital, as between the atoms. Most metals' empty p shells aren't projected on, so their neighbours' counts and shares take in part of that weight.", "The empty d shell of Ba is projected on for the shares, and not for the counts.", "The d shells of Ba, Lu and U are wide enough to take in part of the neighbours' states, so their weight in the filled states can be too high.", "r²SCAN puts Lu's filled 4f levels too high, so their centre is too shallow, and their share of the highest filled states can be too high.", "These states are calculated without spin–orbit coupling, which would split Ba 5p and Lu 4f.", "The remaining notes are on the crystal's structure and ground state.", "Where empty 5f levels set the gap, that in r²SCAN can be far narrower than a hybrid functional's, and we haven't tested it against measurement.", "With spin–orbit coupling a gap in r²SCAN is usually too narrow, so it needn't be nearer the real one than the gap without."], "structure": {"cell": {"a": 6.091, "c": 7.496}, "sites": [["Ba", "1a", 0, 0, 0], ["Ba", "2d", "1/3", "2/3", 0.3074], ["Lu", "2d", "1/3", "2/3", 0.8394], ["U", "1b", 0, 0, 0.5], ["O", "3e", 0.5, 0, 0], ["O", "6i", 0.1608, 0.8392, 0.6607]], "relaxed_in": "r²SCAN", "starting_structure": "a guess, made by putting other elements into another crystal's structure, and relaxing or resizing it with learned potentials"}, "values": {"filled_shells": {"Ba 5p": {"electrons_per_atom": 5.9, "centre_eV": -11.48, "lower_mark_eV": -11.7, "upper_mark_eV": -11.1}, "Lu 5d": {"electrons_per_atom": 1.4, "centre_eV": -2.51, "lower_mark_eV": -5.8, "upper_mark_eV": -1.1}, "Lu 4f": {"electrons_per_atom": 14.0, "centre_eV": -1.38, "lower_mark_eV": -2.0, "upper_mark_eV": -0.7}, "U 6d": {"electrons_per_atom": 1.8, "centre_eV": -3.62, "lower_mark_eV": -5.8, "upper_mark_eV": -2.8}, "U 5f": {"electrons_per_atom": 2.5, "centre_eV": -2.39, "lower_mark_eV": -3.0, "upper_mark_eV": -0.8}, "O 2p": {"electrons_per_atom": 4.9, "centre_eV": -2.09, "lower_mark_eV": -3.7, "upper_mark_eV": -0.5}}, "shares_within_0.3_eV_of_the_valence_band_top_percent": {"O 2p": 67, "Lu 4f": 24, "U 5f": 3, "Lu 5d": 1, "Ba 5d": 1, "the rest": 4}, "shares_within_0.3_eV_of_the_conduction_band_bottom_percent": {"U 5f": 99, "Ba 5d": 1}, "shares_of_the_highest_filled_state_percent": {"O 2p": 73, "Lu 4f": 19, "U 5f": 4, "Ba 5d": 1, "Lu 5d": 1, "the rest": 3}, "shares_of_the_lowest_empty_state_percent": {"U 5f": 98, "Ba 5d": 1}}, "ground_state": {"method": "r²SCAN", "program": "our DFT code", "energy_above_hull_meV_per_atom": 0, "magnetic_order": "none"}, "notes_on_the_results": {"notes": ["The highest energy at which Ba 5p holds most of the states is −11.24 eV, and the next band begins 6.95 eV above that."]}, "run_times": {"this_property": ["Our DFT code, r²SCAN single point with density of states, 2 runs (15 atoms, 100 k-points, 968-point k-mesh for the density of states): 28 to 38 s each on 16 vCPUs (Intel Xeon).", "Of these, the runs added for the analysis of the shells (methods run: r²SCAN) used 7.5 vCPU-minutes.", "Of these, the runs added for the analysis of the band edges (methods run: r²SCAN) used 10 vCPU-minutes.", "A calculation may also rest on runs that weren't added for it."]}}